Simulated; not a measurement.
{"property": "the segregation of a surface solute to a step, and its effect on the step's energy", "crystal": "bcc Mo", "terrace": "(110)", "step": "the step along [1-11]", "guest": "Pd", "series": ["Solutes at the step along [1-11] on Mo(110), by the guest", "Pd as a solute at steps, by the surface and its step"], "method": "Plane-wave PAW DFT in VASP 6.6.1, in r²SCAN+rVV10, PBEsol and RPBE, with the datasets Mo_pv and Pd (made for PBE), a cutoff of 400 eV and 0.3 eV of first-order Methfessel–Paxton smearing, from which the energies are extrapolated to none. In rVV10, b is 11.95. PBEsol relaxed the atoms, keeping their symmetry, until no force passed 0.019 eV/Å, with rough real-space projectors and 8 k-points in the whole zone. Each method's energy is a single point on that structure, stretched to the method's own bulk lattice, on 18 k-points in PBEsol and as dense a mesh in the others. The runs have no spin. There is no spin–orbit, zero-point or thermal term. No reconstruction was tried, though some real faces and edges have one. The slab is a (5 4 -1) vicinal face of 69 atoms, about 5 layers thick with its lowest 33 atoms held, whose terraces are 11.5 Å wide. It has one guest in each 8.1 Å along the steps. All sites share that cell and k-mesh, and the single points have a dipole correction.", "definitions": "The guest took the place of one Mo atom in the top layer: in the terrace's middle, in the step's edge, or in its foot, which is the lower terrace's first bare row. It was also added against the step, where the next row would begin, and in each sort of hollow in the terrace's middle. Those slabs have one more Mo atom, which is counted at the bulk metal's energy, as if it came from a kink. Deeper sites, kinks and pairs of guests weren't tried, and any of them may lie lower. The binding is the lowest energy in the terrace's middle less the lowest at the step, so a positive one means that the guest gathers at steps. The ratio of occupancies is the Boltzmann factor of that alone, for dilute guests in equilibrium. The change in the step's energy is for moving one guest from the terraces to each 8.1 Å of step. Distances are PBEsol's, with the edge and the terrace's plane taken at the unrelaxed sites, and neighbours' coordinates are along the step, across it towards the lower terrace, and up from the terrace. A change in the work function is from the clean slab's, is converged only to about 0.04 eV, and is left out where a run's density hadn't settled enough for that.", "known_errors": "This method missed our check against 30 observations of whether a guest gathers at steps, which asked it to beat always guessing steps. The sign of r²SCAN+rVV10's binding was right in 27 of the 29 that it was run on, and PBEsol's and RPBE's in 28 of 30, exactly as many as by that guess. Every wrong sign was that of a binding within about 0.06 eV of zero, and r²SCAN+rVV10's for Fe in Pt compared unlike magnetic states. The test is weak: only two of the observed guests stay on terraces, several were seen as rows and not as single atoms, and it doesn't test the binding's size. Those counts are for our usual k-mesh. On a denser one, r²SCAN+rVV10's binding of S on Cu(100) goes from just under zero to 0.02 eV, which makes that sign wrong too. The cell's size is the largest numerical error that we found. In PBEsol tests of guests on Cu, Mo and Ru, terraces about 1.5 times as wide moved the binding by 0.01 to 0.12 eV, which is 5 to 40% of those over 0.1 eV. From five to seven layers, that of Cu in Mo ranged from 0.30 to 0.35 eV. From five to eight, that of In in Cu fell from 0.13 to 0.09 eV, though on a denser k-mesh only from 0.11 to 0.10. Denser meshes moved four guests' bindings by at most 0.02 eV (17%), but that of S on a thinner slab of Cu(100) from 0.03 to 0.06 eV. For 40 guests on Cu and Ag that we chose for their sensitivity to the mesh, one 1.4 times as dense each way as our usual one moved the bindings by a median of 0.03 eV and by at most 0.05 eV, and those over 0.1 eV by 4 to 30%. On Al, a mesh 1.7 times as dense each way as our usual one moved them by up to 0.05 eV, which took that of Ag from 0.25 to 0.20 eV (20%). Relaxing in each method moved those of In and O on Cu, which have no spin, by under 0.01 eV (5%). In r²SCAN+rVV10 it lowered that of Mo in Cu, whose moment differs between methods, by 0.03 eV (19%). Randomly moved starts found no lower site in four cases.", "binding_to_the_step_eV": {"r²SCAN+rVV10": 0.34, "PBEsol": 0.3, "RPBE": 0.26}, "agreement": "The methods agree on its sign, and their range is 28% of their mean.", "energies_relative_to_that_in_the_terrace_eV": {"in the edge": {"r²SCAN+rVV10": -0.34, "PBEsol": -0.3, "RPBE": -0.32}, "in the foot": {"r²SCAN+rVV10": 0.65, "PBEsol": 0.62, "RPBE": 0.63}, "added against the step": {"r²SCAN+rVV10": -0.31, "PBEsol": -0.27, "RPBE": -0.38}, "added on the terrace": {"r²SCAN+rVV10": 0.05, "PBEsol": 0.14, "RPBE": -0.12}}, "lowest_at_the_step": {"r²SCAN+rVV10": "in the edge, or added against the step, within 0.05 eV", "PBEsol": "in the edge, or added against the step, within 0.05 eV", "RPBE": "added against the step"}, "check_of_the_k_mesh": "On the relaxations' mesh, which is about 1.5 times as coarse each way, PBEsol's binding changes by +35 meV (11%), and its energies relative to the terrace by up to 35 meV. The values' own mesh usually errs by much less.", "log10_of_the_ratio_of_the_best_step_site's_occupancy_to_the_best_terrace_site's": {"25 °C": {"r²SCAN+rVV10": 5.8, "PBEsol": 5.1, "RPBE": 4.4}, "200 °C": {"r²SCAN+rVV10": 3.7, "PBEsol": 3.2, "RPBE": 2.8}, "400 °C": {"r²SCAN+rVV10": 2.6, "PBEsol": 2.3, "RPBE": 2.0}}, "change_in_the_step's_energy_at_this_coverage_meV_per_ang": {"r²SCAN+rVV10": -42, "PBEsol": -37, "RPBE": -32}, "clean_step_energy_from_thicker_slabs_meV_per_ang": {"r²SCAN+rVV10": 179, "PBEsol": 168, "RPBE": 142}, "sites": [{"site": 1, "place": "in the terrace", "nearest_atoms": "4 Mo beneath the surface at 2.70 to 3.07 Å and 6 Mo of the terrace at 2.78 to 3.11 Å", "above_the_terrace's_plane_ang": -0.06, "energy_relative_to_that_in_the_terrace_eV": {"r²SCAN+rVV10": 0.0, "PBEsol": 0.0, "RPBE": 0.0}, "change_in_the_work_function_eV": {"PBEsol": 0.01}, "neighbours_from_the_guest_ang": ["Mo -0.90 1.29 -2.20", "Mo 0.92 -1.30 -2.19", "Mo -0.92 -2.63 -0.03", "Mo 1.01 2.59 -0.03", "Mo -2.79 -0.06 -0.01", "Mo 2.80 0.05 -0.01", "Mo -1.75 2.49 -0.09", "Mo -1.79 -1.27 -2.13", "Mo 1.80 1.27 -2.13", "Mo 1.81 -2.54 -0.06"]}, {"site": 2, "place": "in the edge", "nearest_atoms": "2 Mo beneath the surface at 2.61 to 3.01 Å, 2 Mo of the foot at 2.71 to 3.03 Å, 2 Mo of the edge at 2.75 to 2.83 Å and 2 Mo of the terrace at 2.75 to 3.03 Å", "beyond_the_edge_ang": -0.08, "above_the_edge_ang": -0.12, "energy_relative_to_that_in_the_terrace_eV": {"r²SCAN+rVV10": -0.34, "PBEsol": -0.3, "RPBE": -0.32}, "change_in_the_work_function_eV": {"PBEsol": 0.02}, "neighbours_from_the_guest_ang": ["Mo 0.87 -1.21 -2.15", "Mo -0.96 1.44 -2.09", "Mo -0.98 -2.57 0.02", "Mo 2.75 0.00 -0.04", "Mo -2.83 -0.02 -0.03", "Mo -1.85 -1.16 -2.07", "Mo 1.76 1.35 -2.06", "Mo 1.76 -2.47 -0.02"]}, {"site": 3, "place": "in the foot", "nearest_atoms": "2 Mo of the terrace at 2.66 to 2.87 Å, 2 Mo of the edge at 2.69 to 2.91 Å, 2 Mo of the foot at 2.70 to 2.83 Å and 3 Mo beneath the surface at 2.81 to 3.00 Å", "beyond_the_edge_ang": 1.51, "above_the_edge_ang": -1.96, "energy_relative_to_that_in_the_terrace_eV": {"r²SCAN+rVV10": 0.65, "PBEsol": 0.62, "RPBE": 0.63}, "change_in_the_work_function_eV": {"PBEsol": 0.02}, "neighbours_from_the_guest_ang": ["Mo 1.10 2.40 -0.34", "Mo 1.09 -1.69 1.79", "Mo -2.68 -0.22 -0.26", "Mo -0.84 1.07 -2.46", "Mo 2.82 -0.21 -0.22", "Mo -1.67 2.31 -0.33", "Mo -0.83 -2.75 -0.27", "Mo -1.72 -1.58 1.73", "Mo 0.95 -1.46 -2.44", "Mo 1.86 1.07 -2.42", "Mo -1.74 -1.47 -2.45", "Mo 1.88 -2.77 -0.27"]}, {"site": 4, "place": "added against the step", "nearest_atoms": "2 Mo of the foot at 2.56 to 2.83 Å, 1 Mo of the terrace at 2.68 Å and 1 Mo of the edge at 2.71 Å", "beyond_the_edge_ang": 2.43, "above_the_edge_ang": -0.19, "energy_relative_to_that_in_the_terrace_eV": {"r²SCAN+rVV10": -0.31, "PBEsol": -0.27, "RPBE": -0.38}, "change_in_the_work_function_eV": {"PBEsol": 0.02}, "neighbours_from_the_guest_ang": ["Mo 1.02 -1.14 -2.05", "Mo -0.83 1.46 -2.09", "Mo -0.87 -2.57 0.05", "Mo -1.74 -1.10 -1.95", "Mo 1.86 -2.48 0.01", "Mo 1.87 1.40 -2.06"]}, {"site": 5, "place": "added on the terrace", "nearest_atoms": "4 Mo of the terrace at 2.53 to 2.89 Å", "above_the_terrace's_plane_ang": 1.84, "energy_relative_to_that_in_the_terrace_eV": {"r²SCAN+rVV10": 0.05, "PBEsol": 0.14, "RPBE": -0.12}, "neighbours_from_the_guest_ang": ["Mo -0.97 1.32 -1.92", "Mo 0.96 -1.37 -1.91", "Mo 1.77 1.24 -1.89", "Mo -1.77 -1.30 -1.88"]}], "clean_slab_in_PBEsol": {"work_function_eV": 4.45, "atom_of_the_terrace": {"neighbours_within_3.3_ang": 10, "filled_d_states'_centre_relative_to_the_Fermi_level_eV": -2.32}, "atom_of_the_foot": {"neighbours_within_3.3_ang": 12, "filled_d_states'_centre_relative_to_the_Fermi_level_eV": -2.53}, "atom_of_the_edge": {"neighbours_within_3.3_ang": 8, "filled_d_states'_centre_relative_to_the_Fermi_level_eV": -2.2}}, "bulk_lattices_ang": {"r²SCAN+rVV10": {"a": 3.149}, "PBEsol": {"a": 3.128}, "RPBE": {"a": 3.174}}, "run_times": ["r²SCAN+rVV10 fit of a bulk lattice, in VASP (1 atoms): 108 s on 16 vCPUs (AMD EPYC).", "PBEsol fit of a bulk lattice, in VASP (1 atoms): 34 s on 16 vCPUs (AMD EPYC).", "RPBE fit of a bulk lattice, in VASP (1 atoms): 27 s on 16 vCPUs (Intel Xeon).", "PBEsol relaxation of a slab, in VASP (23 atoms): 602 s on 16 vCPUs (AMD EPYC).", "PBEsol relaxation of a slab, in VASP, 5 runs (69 to 70 atoms): 921 to 2,021 s each on 32 vCPUs (AMD EPYC, Intel Xeon).", "PBEsol single point of a slab, in VASP, 7 runs (69 to 70 atoms): 595 to 1,593 s each on 32 vCPUs (AMD EPYC).", "r²SCAN+rVV10 single point of a slab, in VASP, 5 runs (69 to 70 atoms): 1,332 to 2,045 s each on 32 vCPUs (AMD EPYC).", "RPBE single point of a slab, in VASP, 5 runs (69 to 70 atoms): 680 to 1,371 s each on 32 vCPUs (AMD EPYC, Intel Xeon)."]}